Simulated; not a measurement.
{"material": "Pnma Mg₂SiO₄(100) on I4₁/amd HfSiO₄(110)", "family": "junctions of semiconductors and insulators", "design": {"substrate": "HfSiO4", "film": "Mg2SiO4", "fit": 1}, "method": "One abrupt interface between two stoichiometric slabs in vacuum, at 0 K, with the film strained to the substrate. Indices are on the axes of each space group's standard setting. Each crystal was relaxed beforehand in r²SCAN+rVV10 in VASP. The learned potential PET-MAD ranked its faces and endings, and with D3 chose the arrangement, and but for magnetic metals and some other magnets set the film's thinning and inner displacements and each slab's far face, which DFT holds as they are. r²SCAN+rVV10 in our DFT code (PAW, 480 eV, dipole correction) relaxed up to 6 Å on each side of the interface, and the same atoms of each slab alone, for up to three pairs of endings. The values are those of the pair with the highest work of separation less the cost of its two cuts, which is the potential's less what the bare slabs gain in DFT. Band edges are those of the unstrained bulk crystals in HSE06, plus any spin–orbit shift from r²SCAN in VASP, lined up by the atoms' potentials in each slab's middle, and followed to the interface along any field there.", "check_against_measurements": {"summary": "The valence offsets were compared with published measurements on 103 pairs, whatever face was measured, and the conduction offsets on 40, many of them derived from measured gaps. They were 0.91 and 0.93 eV off (root mean square). Half of the valence offsets were within 0.38 eV, but 19 missed by over 1 eV, and the worst by 3.9 eV. Sorted afterwards, those with a face that is said to be made neutral by a partly filled plane, or with a warning of a field, did no better than predicting no change, and those with a gap of over 6 eV were about 1.2 eV off. The work and the dipole are unchecked. About a fifth of the library was added after this comparison: most of its magnets, ordered alloys and semimetals, every crystal of over 24 atoms, and those with Pr, Nd or a noble gas.", "properties": {"valence offset": {"bar": "missed, with a mean error in a change of 0.92 eV, against a bar of 0.35 and 1.76 for predicting no change", "least_change_taken_as_resolved": "0.95 eV"}, "conduction offset": {"bar": "missed, with a mean error in a change of 0.70 eV, against a bar of 0.35 and 1.42 for predicting no change", "least_change_taken_as_resolved": "0.95 eV"}}}, "warnings": ["Only those faces of Mg₂SiO₄ that have small cells were tried, so it may have one of lower energy.", "Nothing tests how far the two crystals would react in time, or whether this interface could be grown. Other faces, endings or oxygen contents can give very different values."], "substrate": {"formula": "HfSiO4", "space_group": "I4_1/amd", "lattice_lengths_A": [6.557, 6.557, 5.963], "face": "(110)", "cells_in_the_ending": 1, "outer_planes_before_relaxing": "O₂, HfSi at 0.9 Å, O₂ at 1.7 Å, O₂ at 2.3 Å", "on_the_relaxed_bare_face": "each element's outermost atom lies at a depth of 0.0 Å for O, 0.8 Å for Si and 1.0 Å for Hf", "hse06_gap_eV": 7.29, "r2scan_rvv10_gap_without_spin_orbit_coupling_eV": 6.06, "spin_orbit_coupling_included": true, "bare_ionisation_energy_eV": 9.46, "bare_electron_affinity_eV": 2.17}, "film": {"formula": "Mg2SiO4", "space_group": "Pnma", "lattice_lengths_A": [10.116, 5.941, 4.739], "face": "(100)", "cells_in_the_ending": 1, "outer_planes_before_relaxing": "Mg, O₂ at 0.6 Å, SiO at 1.3 Å, O at 1.7 Å", "on_the_relaxed_bare_face": "each element's outermost atom lies at a depth of 0.0 Å for Mg, 0.2 Å for O and 0.9 Å for Si", "note": "The lattice lengths are the unstrained crystal's, and the bare levels the strained film's.", "hse06_gap_eV": 6.78, "r2scan_rvv10_gap_without_spin_orbit_coupling_eV": 5.67, "spin_orbit_coupling_included": false, "bare_ionisation_energy_eV": 6.54, "bare_electron_affinity_eV": -0.24}, "fit": "2 cells of Mg₂SiO₄(100) on 2 of HfSiO₄(110), with [010] along [001], in 55.3 Å² and 208 atoms; the film is strained by +0.4% and −2.2% in the plane and +0.8% along its normal", "values": {"valence_offset_eV": 2.76, "conduction_offset_eV": 2.25, "work_of_separation_J_per_m2": 0.71, "shortest_distance_across_A": 1.98, "interface_dipole_eV": -0.16, "alignment": "staggered (type II), with the lower conduction edge in HfSiO₄ and the higher valence edge in Mg₂SiO₄"}, "standard_errors": {}, "definitions": {"valence_offset_eV": "The film's valence edge less the substrate's.", "conduction_offset_eV": "The film's conduction edge less the substrate's.", "work_of_separation_J_per_m2": "The energy to part the interface into two relaxed slabs, with the film still strained.", "shortest_distance_across_A": "The shortest distance between an atom of the substrate and one of the film.", "interface_dipole_eV": "How far joining raises the film's levels against the substrate's, from where a common vacuum level puts them."}, "search": ["the learned potential PET-MAD, with D3's dispersion, relaxed 32 placings, and has a work of separation of 0.94 J/m² for this one", "HfSiO₄ ends, before relaxing and in one cell of its face, in O₂, HfSi at 0.9 Å, O₂ at 1.7 Å, O₂ at 2.3 Å", "Mg₂SiO₄ ends, before relaxing and in one cell of its face, in Mg, O₂ at 0.6 Å, SiO at 1.3 Å, O at 1.7 Å"], "other_endings": [], "bonding": "shortest distance across 1.98 Å (Mg–O, the film's atom first); contacts within 1.17 times their covalent radii and 0.7 Å of both atoms' shortest: Mg–O 3.6 per nm² at 1.98–2.14 Å", "structure": {"cell_A": [[3.225, 5.015, 0.0], [-7.8, 5.015, 0.0], [0.0, 0.0, 53.76]], "symbols": "O O Hf Si O O O O Hf Si O O O O Hf Si O O O O Hf Si O O O O Hf Si O O O O Hf Si O O O O Hf Si O O O O Hf Si O O O O Hf Si O O O O Hf Si O O O O Hf Si O O O O Hf Si O O O O Hf Si O O O O Hf Si O O O O Hf Si O O O O Hf Si O O Mg O O Si O O Mg Mg O O Si O O Mg Mg O O Si O O Mg Mg O O Si O O Mg Mg O O Si O O Mg Mg O O Si O O Mg Mg O O Si O O Mg Mg O O Si O O Mg Mg O O Si O O Mg Mg O O Si O O Mg Mg O O Si O O Mg Mg O O Si O O Mg Mg O O Si O O Mg Mg O O Si O O Mg Mg O O Si O O Mg Mg O O Si O O Mg", "substrate_atoms": 96, "positions_from_the_learned_potential_A": [[-3.63, 6.09, 7.34], [-0.93, 3.93, 7.33], [-5.05, 5.01, 8.39], [-3.43, 7.52, 8.13], [-4.78, 7.23, 9.08], [0.19, 2.81, 9.1], [-6.48, 5.44, 9.77], [1.9, 4.59, 9.78], [1.61, 2.51, 10.59], [-2.29, 5.02, 10.63], [-0.13, 1.36, 11.48], [-4.44, 8.67, 11.48], [0.61, 3.65, 12.07], [-5.18, 6.38, 12.07], [-3.43, 7.52, 12.94], [-5.04, 5.02, 12.94], [-0.84, 4.57, 13.79], [-3.74, 5.46, 13.79], [-4.88, 7.96, 14.4], [0.31, 2.07, 14.4], [-2.29, 5.02, 15.25], [1.61, 2.51, 15.25], [1.47, 3.88, 16.11], [-6.05, 6.15, 16.11], [-3.29, 6.15, 16.71], [-1.28, 3.88, 16.71], [-5.04, 5.02, 17.57], [-3.43, 7.52, 17.57], [-4.74, 7.08, 18.43], [0.16, 2.95, 18.43], [-6.5, 5.46, 19.03], [1.92, 4.57, 19.03], [1.61, 2.51, 19.89], [-2.29, 5.02, 19.89], [-0.13, 1.34, 20.81], [-4.43, 8.66, 20.74], [0.62, 3.64, 21.43], [-5.15, 6.36, 21.31], [-3.44, 7.52, 22.19], [-5.05, 5.02, 22.17], [-0.88, 4.6, 23.09], [-3.77, 5.46, 23.06], [-4.94, 7.91, 23.58], [0.23, 2.25, 23.89], [-7.72, 5.05, 24.45], [-6.1, 7.48, 24.67], [2.2, 3.71, 25.69], [-6.18, 6.01, 25.35], [-1.34, 1.08, 7.34], [-3.21, 8.94, 7.33], [0.47, 5.01, 8.39], [-1.14, 2.51, 8.13], [-2.49, 2.21, 9.08], [-2.1, 7.83, 9.1], [-0.97, 5.44, 9.77], [-3.61, 4.59, 9.78], [-3.9, 2.51, 10.59], [-0.0, 0.0, 10.63], [-2.42, 6.38, 11.48], [-2.15, 3.65, 11.48], [-4.91, 3.65, 12.07], [0.33, 6.38, 12.07], [-1.14, 2.51, 12.94], [0.47, 5.02, 12.94], [-6.35, 4.57, 13.79], [1.77, 5.46, 13.79], [-2.6, 2.95, 14.4], [-1.98, 7.08, 14.4], [3.22, 5.02, 15.25], [-3.9, 2.51, 15.25], [-4.04, 3.88, 16.11], [-0.54, 6.15, 16.11], [-1.0, 1.14, 16.71], [-3.57, 8.89, 16.71], [0.47, 5.02, 17.57], [-1.14, 2.51, 17.57], [-2.45, 2.07, 18.43], [-2.13, 7.96, 18.43], [-0.98, 5.46, 19.03], [-3.59, 4.57, 19.03], [-0.68, 7.52, 19.89], [3.22, 5.02, 19.89], [-2.41, 6.37, 20.78], [-2.15, 3.66, 20.78], [-4.9, 3.63, 21.37], [0.36, 6.37, 21.38], [-1.15, 2.52, 22.25], [0.46, 5.02, 22.26], [-6.39, 4.62, 23.0], [1.74, 5.46, 23.19], [-2.62, 2.85, 23.72], [-2.09, 7.21, 23.79], [-2.38, 4.98, 24.45], [-0.74, 7.55, 24.68], [-3.78, 3.94, 25.46], [-0.89, 6.11, 25.5], [0.02, 1.74, 46.43], [1.61, 2.67, 46.22], [3.06, 4.92, 46.22], [1.8, 4.14, 45.55], [0.47, 4.99, 45.39], [-1.04, 2.42, 45.02], [-3.57, 9.31, 44.53], [-5.13, 6.87, 44.53], [2.37, 3.77, 44.02], [-6.89, 6.18, 43.61], [-0.43, 2.03, 43.51], [-0.31, 3.49, 42.82], [-1.72, 1.31, 42.82], [1.46, 4.36, 42.27], [-6.03, 5.63, 41.69], [-5.95, 7.58, 41.09], [-4.55, 9.77, 41.09], [-4.66, 8.3, 40.38], [0.58, 4.92, 40.36], [-1.23, 2.54, 39.97], [2.28, 5.6, 39.42], [0.67, 3.1, 39.42], [-5.23, 8.67, 38.87], [0.76, 1.27, 38.48], [-1.8, 2.91, 38.46], [-0.52, 3.63, 37.75], [-1.92, 1.44, 37.76], [-0.44, 5.58, 37.14], [-0.1, 1.82, 36.6], [1.65, 2.69, 35.99], [3.05, 4.88, 35.99], [1.76, 4.16, 35.28], [0.42, 5.03, 35.26], [-0.99, 2.4, 34.87], [-3.57, 9.36, 34.32], [-5.18, 6.86, 34.32], [2.33, 3.79, 33.78], [-6.88, 6.17, 33.38], [-0.42, 2.03, 33.36], [-0.31, 3.5, 32.66], [-1.71, 1.31, 32.66], [1.44, 4.37, 32.02], [-5.99, 5.6, 31.42], [-5.95, 7.57, 30.95], [-4.54, 9.75, 30.96], [-4.66, 8.29, 30.25], [0.59, 4.93, 30.16], [-1.16, 2.52, 29.74], [-0.86, 0.61, 29.21], [0.68, 3.05, 29.2], [-5.28, 8.7, 28.77], [-6.97, 6.27, 28.36], [-1.74, 2.88, 28.21], [-0.5, 3.68, 27.51], [-1.86, 1.4, 27.54], [-0.26, 5.53, 27.26], [-3.88, 4.25, 46.43], [-2.29, 5.17, 46.22], [-0.84, 7.43, 46.22], [-2.1, 6.65, 45.55], [-3.43, 7.5, 45.39], [-4.94, 4.93, 45.02], [0.33, 6.8, 44.53], [-1.23, 4.37, 44.53], [-1.53, 6.28, 44.02], [-2.99, 3.67, 43.61], [-4.33, 4.53, 43.51], [-4.21, 6.0, 42.82], [-5.62, 3.82, 42.82], [-2.44, 6.87, 42.27], [-2.13, 3.12, 41.69], [-2.05, 5.07, 41.09], [-0.65, 7.26, 41.09], [-0.76, 5.79, 40.38], [-3.32, 7.42, 40.36], [-5.13, 5.05, 39.97], [-1.62, 8.11, 39.42], [-3.23, 5.6, 39.42], [-1.33, 6.16, 38.87], [-3.14, 3.78, 38.48], [-5.7, 5.42, 38.46], [-4.41, 6.14, 37.75], [-5.82, 3.94, 37.76], [-4.34, 8.09, 37.14], [-4.0, 4.33, 36.6], [-2.25, 5.2, 35.99], [-0.85, 7.39, 35.99], [-2.14, 6.67, 35.28], [-3.48, 7.54, 35.26], [-4.89, 4.9, 34.87], [0.33, 6.86, 34.32], [-1.28, 4.35, 34.32], [-1.57, 6.3, 33.78], [-2.98, 3.66, 33.38], [-4.32, 4.54, 33.36], [-4.21, 6.01, 32.66], [-5.61, 3.81, 32.66], [-2.46, 6.88, 32.01], [-2.11, 3.1, 31.43], [-2.05, 5.07, 30.93], [-0.65, 7.25, 30.93], [-0.77, 5.79, 30.23], [-3.32, 7.42, 30.16], [-5.09, 4.99, 29.71], [-1.6, 8.1, 29.14], [-3.23, 5.54, 29.17], [-1.35, 6.16, 28.72], [-3.09, 3.7, 28.37], [-5.66, 5.38, 28.16], [-4.36, 6.17, 27.56], [-5.94, 3.91, 27.51], [-4.38, 8.04, 27.25]], "relaxed_positions_A": [[-3.63, 6.09, 7.34], [-0.93, 3.93, 7.33], [-5.05, 5.01, 8.39], [-3.43, 7.52, 8.13], [-4.78, 7.23, 9.08], [0.19, 2.81, 9.1], [-6.48, 5.44, 9.77], [1.9, 4.59, 9.78], [1.61, 2.51, 10.59], [-2.29, 5.02, 10.63], [-0.13, 1.36, 11.48], [-4.44, 8.67, 11.48], [0.61, 3.65, 12.07], [-5.18, 6.38, 12.07], [-3.43, 7.52, 12.94], [-5.04, 5.02, 12.94], [-0.84, 4.57, 13.79], [-3.74, 5.46, 13.79], [-4.88, 7.96, 14.4], [0.31, 2.07, 14.4], [-2.29, 5.02, 15.25], [1.61, 2.51, 15.25], [1.47, 3.88, 16.11], [-6.05, 6.15, 16.11], [-3.29, 6.15, 16.71], [-1.28, 3.88, 16.71], [-5.04, 5.02, 17.57], [-3.43, 7.52, 17.57], [-4.74, 7.08, 18.43], [0.16, 2.95, 18.43], [-6.5, 5.46, 19.03], [1.92, 4.57, 19.03], [1.61, 2.51, 19.89], [-2.29, 5.02, 19.89], [-0.13, 1.35, 20.78], [-4.43, 8.65, 20.72], [0.63, 3.65, 21.39], [-5.17, 6.36, 21.29], [-3.44, 7.53, 22.2], [-5.05, 5.02, 22.17], [-0.88, 4.6, 23.06], [-3.75, 5.46, 23.04], [-4.94, 7.91, 23.56], [0.23, 2.26, 23.85], [-7.72, 5.06, 24.47], [-6.11, 7.5, 24.65], [2.16, 3.74, 25.65], [-6.17, 6.02, 25.3], [-1.34, 1.08, 7.34], [-3.21, 8.94, 7.33], [0.47, 5.01, 8.39], [-1.14, 2.51, 8.13], [-2.49, 2.21, 9.08], [-2.1, 7.83, 9.1], [-0.97, 5.44, 9.77], [-3.61, 4.59, 9.78], [-3.9, 2.51, 10.59], [-0.0, 0.0, 10.63], [-2.42, 6.38, 11.48], [-2.15, 3.65, 11.48], [-4.91, 3.65, 12.07], [0.33, 6.38, 12.07], [-1.14, 2.51, 12.94], [0.47, 5.02, 12.94], [-6.35, 4.57, 13.79], [1.77, 5.46, 13.79], [-2.6, 2.95, 14.4], [-1.98, 7.08, 14.4], [3.22, 5.02, 15.25], [-3.9, 2.51, 15.25], [-4.04, 3.88, 16.11], [-0.54, 6.15, 16.11], [-1.0, 1.14, 16.71], [-3.57, 8.89, 16.71], [0.47, 5.02, 17.57], [-1.14, 2.51, 17.57], [-2.45, 2.07, 18.43], [-2.13, 7.96, 18.43], [-0.98, 5.46, 19.03], [-3.59, 4.57, 19.03], [-0.68, 7.52, 19.89], [3.22, 5.02, 19.89], [-2.42, 6.38, 20.75], [-2.15, 3.65, 20.76], [-4.9, 3.64, 21.35], [0.35, 6.37, 21.36], [-1.15, 2.52, 22.25], [0.47, 5.02, 22.24], [-6.4, 4.61, 22.98], [1.76, 5.47, 23.15], [-2.62, 2.84, 23.7], [-2.09, 7.21, 23.75], [-2.37, 4.98, 24.46], [-0.74, 7.55, 24.66], [-3.8, 3.96, 25.4], [-0.88, 6.11, 25.45], [0.05, 1.72, 46.36], [1.64, 2.65, 46.14], [3.09, 4.9, 46.14], [1.83, 4.12, 45.47], [0.49, 4.98, 45.32], [-1.01, 2.4, 44.94], [-3.54, 9.29, 44.46], [-5.1, 6.86, 44.46], [2.4, 3.75, 43.94], [-6.86, 6.16, 43.53], [-0.4, 2.01, 43.43], [-0.28, 3.48, 42.74], [-1.69, 1.29, 42.75], [1.48, 4.34, 42.2], [-6.0, 5.61, 41.62], [-5.92, 7.56, 41.01], [-4.52, 9.75, 41.01], [-4.64, 8.28, 40.31], [0.61, 4.9, 40.29], [-1.21, 2.52, 39.89], [2.31, 5.59, 39.35], [0.7, 3.08, 39.35], [-5.2, 8.65, 38.8], [0.79, 1.26, 38.41], [-1.77, 2.89, 38.38], [-0.49, 3.61, 37.68], [-1.89, 1.42, 37.68], [-0.41, 5.56, 37.07], [-0.07, 1.8, 36.53], [1.68, 2.67, 35.91], [3.08, 4.87, 35.92], [1.79, 4.14, 35.21], [0.45, 5.02, 35.19], [-0.96, 2.38, 34.8], [-3.54, 9.35, 34.25], [-5.15, 6.84, 34.25], [2.36, 3.78, 33.7], [-6.85, 6.15, 33.31], [-0.4, 2.01, 33.29], [-0.28, 3.48, 32.58], [-1.68, 1.29, 32.58], [1.46, 4.36, 31.99], [-5.97, 5.59, 31.39], [-5.92, 7.56, 30.87], [-4.51, 9.75, 30.86], [-4.64, 8.28, 30.18], [0.61, 4.92, 30.05], [-1.15, 2.53, 29.61], [-0.83, 0.6, 29.15], [0.71, 3.03, 29.16], [-5.27, 8.69, 28.7], [-6.94, 6.28, 28.25], [-1.73, 2.86, 28.08], [-0.53, 3.65, 27.31], [-1.83, 1.38, 27.41], [-0.23, 5.5, 27.22], [-3.85, 4.23, 46.36], [-2.26, 5.16, 46.14], [-0.81, 7.41, 46.14], [-2.07, 6.63, 45.47], [-3.41, 7.48, 45.32], [-4.91, 4.91, 44.94], [0.36, 6.78, 44.46], [-1.2, 4.35, 44.46], [-1.5, 6.26, 43.94], [-2.96, 3.65, 43.53], [-4.3, 4.52, 43.43], [-4.18, 5.98, 42.74], [-5.59, 3.8, 42.75], [-2.42, 6.85, 42.2], [-2.1, 3.1, 41.62], [-2.02, 5.05, 41.01], [-0.62, 7.25, 41.01], [-0.74, 5.77, 40.31], [-3.29, 7.41, 40.29], [-5.11, 5.03, 39.89], [-1.59, 8.09, 39.35], [-3.2, 5.59, 39.35], [-1.3, 6.14, 38.8], [-3.11, 3.76, 38.41], [-5.67, 5.4, 38.38], [-4.39, 6.12, 37.68], [-5.79, 3.93, 37.68], [-4.31, 8.07, 37.07], [-3.97, 4.31, 36.53], [-2.22, 5.18, 35.91], [-0.82, 7.37, 35.92], [-2.11, 6.65, 35.21], [-3.45, 7.52, 35.19], [-4.86, 4.89, 34.8], [0.36, 6.84, 34.25], [-1.25, 4.33, 34.25], [-1.54, 6.28, 33.7], [-2.95, 3.65, 33.31], [-4.3, 4.52, 33.29], [-4.18, 5.99, 32.58], [-5.58, 3.8, 32.58], [-2.43, 6.86, 31.98], [-2.09, 3.09, 31.39], [-2.03, 5.05, 30.83], [-0.63, 7.24, 30.83], [-0.75, 5.77, 30.15], [-3.3, 7.4, 30.06], [-5.09, 4.98, 29.59], [-1.58, 8.08, 29.09], [-3.21, 5.51, 29.11], [-1.34, 6.14, 28.63], [-3.09, 3.68, 28.25], [-5.64, 5.37, 28.05], [-4.34, 6.15, 27.43], [-5.94, 3.91, 27.37], [-4.37, 8.02, 27.21]], "largest_force_eV_per_A": 0.076}, "run_times": ["structure search with the learned potential PET-MAD and D3 (208 atoms): 509 s on 16 vCPUs (AMD EPYC).", "r²SCAN+rVV10 potentials and edges of a bulk crystal in our DFT code, 2 runs (12 to 28 atoms): 7 s each on 16 vCPUs (AMD EPYC, Intel Xeon).", "HSE06 band edges of a bulk crystal in our DFT code, 2 runs (12 to 28 atoms): 14 to 29 s each on 16 vCPUs (Intel Xeon).", "r²SCAN+rVV10 relaxation of a slab in our DFT code, 3 runs (96 to 208 atoms): 91 to 769 s each on 16 vCPUs (AMD EPYC, Intel Xeon).", "r²SCAN+rVV10 single point of a slab in our DFT code, 3 runs (96 to 208 atoms): 32 to 135 s each on 16 vCPUs (AMD EPYC)."]}